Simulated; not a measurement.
{"formula": "RbCuF3", "space_group": "P4/mbm", "property": "magnetic ground state among collinear orders", "method": {"name": "r²SCAN", "program": "dft", "known_error": "On insulators without a U in our tests, it told rightly whether a magnet has a net moment or is an antiferromagnet in 124 of 135, missed measured ordered moments by 0.4 μB on average, and gave an order to 9 of 22 that really have none. Its competing phases and elements may have used any of our builds. Put on one zero, their energies agreed within 0.13 meV per atom in nine of ten, but about one magnetic run in fifty ended in another state."}, "notes": ["The moments are spins alone, and a site's is that within a sphere whose radius is about 0.4 of its atom's shortest bond.", "A label such as F2 counts that element's sites, in the structure's order."], "caution": "Some of these results are doubtful; see the notes after them.", "values": {"magnetic_order": "antiferromagnetic", "kind_of_order_is_decided_in_this_method": true, "net_moment_μB_per_formula_unit": 0.0, "site_moments_μB": {"Cu": [0.72, -0.72], "F2": [0.06, -0.06]}, "list_of_orders": [{"order": "the ground state's order (spins opposed in all of the Cu–Cu pairs at 3.97 Å, none at 4.22 Å and none at 5.97 Å)", "energy_meV_per_magnetic_atom": -54}, {"order": "spins opposed in all of the Cu–Cu pairs at 3.97 Å, half at 4.22 Å and half at 5.97 Å", "energy_meV_per_magnetic_atom": -48}, {"order": "spins opposed in all of the Cu–Cu pairs at 3.97 Å, half at 4.22 Å and all at 5.97 Å", "energy_meV_per_magnetic_atom": -47}, {"order": "spins opposed in all of the Cu–Cu pairs at 3.97 Å, all at 4.22 Å and none at 5.97 Å", "energy_meV_per_magnetic_atom": -40}, {"order": "parallel spins", "energy_meV_per_magnetic_atom": 0}]}, "structure": {"cell": {"a": 6.008, "c": 3.932}, "sites": [["Rb", "2a", 0, 0, 0], ["Cu", "2c", 0, 0.5, 0.5], ["F", "2d", 0, 0.5, 0], ["F", "4h", 0.2209, 0.7209, 0.5]], "relaxed_in": "r²SCAN", "starting_structure": "a guess, made by putting other elements into another crystal's structure, and relaxing or resizing it with learned potentials"}, "ground_state": {"method": "r²SCAN", "program": "dft", "energy_above_hull_meV_per_atom": 0}, "notes_on_the_results": {"notes": ["By their coarse meshes of k-points, the list's energies can be several meV off.", "Spins are opposed in all of the Cu–Cu pairs at 3.93 Å and in none at 4.25 Å. The spins form alternating (001) layers, 3.9 Å apart. The pairs that F bridges at over 140° are Cu–F–Cu at 3.93 Å (180°), all opposed; and Cu–F–Cu at 4.25 Å (180°), all parallel.", "This is the lowest state found from nine collinear starts. The list's distances and energies, per Cu, are from rougher runs with fewer k-points, on the structure relaxed from parallel spins. With the two compared states relaxed and with the full k-points, this state lies 57 meV per Cu below parallel spins. The list leaves out further states, from +3.5 up.", "Without a U, the gap in r²SCAN of a compound with moments on an open d shell can be several times too narrow."]}}